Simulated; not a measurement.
{"formula": "La2CuScS5", "space_group": "Pnma", "property": "elastic stiffness", "method": {"name": "r²SCAN, from the stresses under strains of about 1% with the atoms relaxed, at 0 K", "program": "dft", "known_error": "In our tests of r²SCAN on semiconductors and insulators without moments, the bulk modulus was typically 6% from the measured one (167 crystals), and the shear modulus 4%, mostly too high (57)."}, "notes": ["The constants are the independent ones, in Voigt's notation, with x along a and y in the plane of a and b.", "The first three moduli are a polycrystal's, as Hill's means of Reuss's and Voigt's bounds, and they give the sound speeds and the Debye temperature. The hydrostatic bulk modulus is a single crystal's, in the limit of zero pressure. The minimum conductivity is Cahill's estimate of what vibrations alone would carry in the same solid fully disordered, at high temperature, and isn't the crystal's.", "An elastically stable crystal can still have unstable vibrations.", "The remaining notes are on the crystal's structure and ground state.", "r²SCAN puts Cu's and Ag's filled d levels too high, so such a compound's gap is typically 0.6 to 1.1 eV too narrow, and can close."], "structure": {"cell": {"a": 11.513, "b": 3.917, "c": 16.993}, "sites": [["La", "4c", 0.0177, 0.25, 0.1784], ["La", "4c", 0.3669, 0.25, 0.0938], ["Cu", "4c", 0.4149, 0.25, 0.4995], ["Sc", "4c", 0.3057, 0.25, 0.8629], ["S", "4c", 0.0111, 0.25, 0.6943], ["S", "4c", 0.1038, 0.25, 0.9275], ["S", "4c", 0.117, 0.25, 0.4602], ["S", "4c", 0.2565, 0.25, 0.2764], ["S", "4c", 0.3169, 0.25, 0.615]], "relaxed_in": "r²SCAN", "starting_structure": "a guess, made by putting other elements into another crystal's structure, and relaxing or resizing it with learned potentials"}, "values": {"bulk_modulus_GPa": 83.0, "shear_modulus_GPa": 40.2, "young_modulus_GPa": 104, "poisson_ratio": 0.29, "elastically_stable": true, "elastic_constants_GPa": {"C11": 132, "C12": 53.1, "C13": 53.9, "C22": 168, "C23": 58.2, "C33": 123, "C44": 47.3, "C55": 28.1, "C66": 44.5}, "density_g_per_cm3": 4.74, "hydrostatic_bulk_modulus_GPa": 82.2, "bulk_modulus_bounds_GPa": [82.2, 83.7], "shear_modulus_bounds_GPa": [39.3, 41.2], "universal_anisotropy_index": 0.26, "bulk_over_shear_modulus": 2.06, "young_moduli_along_x_y_z_GPa": [103, 134, 91.5], "linear_compressibilities_along_x_y_z_per_TPa": [4.45, 2.86, 4.84], "longitudinal_sound_speed_km_per_s": 5.37, "transverse_sound_speed_km_per_s": 2.91, "mean_sound_speed_km_per_s": 3.25, "debye_temperature_K": 349, "minimum_lattice_thermal_conductivity_W_per_m_K": 0.81}, "ground_state": {"method": "r²SCAN", "program": "dft", "energy_above_hull_meV_per_atom": 0, "magnetic_order": "none"}, "run_times": {"this_property": ["r²SCAN relaxation in a fixed cell for the elastic constants, 7 runs (36 atoms, 72 k-points): from 46 s (3 steps) to 2.6 min (7 steps) on 16 vCPUs, summing to 11 min.", "r²SCAN single point for the elastic constants (36 atoms, 72 k-points): 14 s on 16 vCPUs (AMD EPYC).", "Together these used 3.1 vCPU-hours."]}}